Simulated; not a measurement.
{"series": "On the (10-14) face of a dichloride of the CdCl₂ type, a metal atom takes 1 NH₃", "what_changes": "the compound", "about": "These values are gathered from the members' own records, and the series may have further members that aren't given here. A pair of members is compared in the methods that have both. The methods disagree on it if two put it in opposite orders, each by more than any stated margin, and it's otherwise too close to tell if one is within that margin. Signs are counted likewise. A percentage is null where the mean size is within the margin. Agreement between methods doesn't show that they're right.", "quantities": [{"quantity": "the energy to take up the last ligand, in eV", "methods_and_checks": ["A model of a step in thermal atomic layer etching. Materials and reagents are varied systematically, so this pair needn't be a known or workable etch. Each value is the energy of its equation's right side less the left, so a large positive one is a very unfavourable step. What isn't in square brackets is a gas. Each gas is the one written molecule, though some would condense or form dimers, as those of Al and Ga do strongly. Plane-wave PAW DFT, with no zero-point terms. Learned potentials proposed the structures, r²SCAN+rVV10 converged them, and any other method is a single point on those. RPBE has no dispersion term, so can put a state that dispersion binds, as it does a large adsorbed molecule, far too high. This sort of step hasn't been checked against measurements on surfaces. With two or more ligands on the atom, one search alone can miss a far lower form. "], "members": [{"member": "CoCl₂", "note": "[surface] + NH₃ → [Co with 1 NH₃]. HSE06-D3(BJ) is less sure here.", "r²SCAN+rVV10": -1.15, "HSE06-D3(BJ)": -1.08, "rev-vdW-DF2": -1.02, "RPBE": -0.61, "ωB97M-V": -1.14}, {"member": "FeCl₂", "note": "[surface] + NH₃ → [Fe with 1 NH₃]. HSE06-D3(BJ), RPBE and rev-vdW-DF2 are less sure here. Its own record lists a doubt.", "r²SCAN+rVV10": -1.09, "HSE06-D3(BJ)": -1.04, "rev-vdW-DF2": -0.95, "RPBE": -0.59}, {"member": "MgCl₂", "note": "[surface] + NH₃ → [Mg with 1 NH₃].", "r²SCAN+rVV10": -1.15, "HSE06-D3(BJ)": -1.12, "rev-vdW-DF2": -1.05, "RPBE": -0.73, "ωB97M-V": -1.15}, {"member": "MnCl₂", "note": "[surface] + NH₃ → [Mn with 1 NH₃].", "r²SCAN+rVV10": -1.08, "HSE06-D3(BJ)": -1.03, "rev-vdW-DF2": -0.97, "RPBE": -0.62, "ωB97M-V": -1.08}, {"member": "NiCl₂", "note": "[surface] + NH₃ → [Ni with 1 NH₃].", "r²SCAN+rVV10": -1.27, "HSE06-D3(BJ)": -1.18, "rev-vdW-DF2": -1.14, "RPBE": -0.71, "ωB97M-V": -1.24}], "agreement": {"margin": 0.03, "all methods but RPBE": {"on_each_member's_sign": {"agree": 5, "disagree": 0}, "on_each_pair's_order": {"agree": 8, "disagree": 0, "too_close_to_tell": 2}}, "all methods": {"on_each_member's_sign": {"agree": 5, "disagree": 0}, "on_each_pair's_order": {"agree": 5, "disagree": 0, "too_close_to_tell": 5}}, "HSE06-D3(BJ) against r²SCAN+rVV10": {"on_each_member's_sign": {"agree": 5, "disagree": 0}, "on_each_pair's_order": {"agree": 8, "disagree": 0, "too_close_to_tell": 2}, "mean_difference": 0.058, "mean_absolute_difference_as_percent_of_the_mean_size": 5.1, "mean_absolute_difference_in_changes_between_members_as_percent_of_their_mean_size": 31.8}, "rev-vdW-DF2 against r²SCAN+rVV10": {"on_each_member's_sign": {"agree": 5, "disagree": 0}, "on_each_pair's_order": {"agree": 8, "disagree": 0, "too_close_to_tell": 2}, "mean_difference": 0.122, "mean_absolute_difference_as_percent_of_the_mean_size": 10.6, "mean_absolute_difference_in_changes_between_members_as_percent_of_their_mean_size": 22.7}, "ωB97M-V against r²SCAN+rVV10": {"on_each_member's_sign": {"agree": 4, "disagree": 0}, "on_each_pair's_order": {"agree": 5, "disagree": 0, "too_close_to_tell": 1}, "mean_difference": 0.01, "mean_absolute_difference_as_percent_of_the_mean_size": 0.9, "mean_absolute_difference_in_changes_between_members_as_percent_of_their_mean_size": 17.5}, "RPBE against r²SCAN+rVV10": {"on_each_member's_sign": {"agree": 5, "disagree": 0}, "on_each_pair's_order": {"agree": 5, "disagree": 0, "too_close_to_tell": 5}, "mean_difference": 0.496, "mean_absolute_difference_as_percent_of_the_mean_size": 43.2, "mean_absolute_difference_in_changes_between_members_as_percent_of_their_mean_size": 81.8}}}, {"quantity": "the energy for the atom to leave with its ligands, in eV", "methods_and_checks": ["A model of a step in thermal atomic layer etching. Materials and reagents are varied systematically, so this pair needn't be a known or workable etch. Each value is the energy of its equation's right side less the left, so a large positive one is a very unfavourable step. What isn't in square brackets is a gas. Each gas is the one written molecule, though some would condense or form dimers, as those of Al and Ga do strongly. Plane-wave PAW DFT, with no zero-point terms. Learned potentials proposed the structures, r²SCAN+rVV10 converged them, and any other method is a single point on those. RPBE has no dispersion term, so can put a state that dispersion binds, as it does a large adsorbed molecule, far too high. This sort of step hasn't been checked against measurements on surfaces. With two or more ligands on the atom, one search alone can miss a far lower form. "], "members": [{"member": "CoCl₂", "note": "[Co with 1 NH₃] → [vacancy] + CoCl₂(NH₃). HSE06-D3(BJ) is less sure here.", "r²SCAN+rVV10": 2.76, "HSE06-D3(BJ)": 2.9, "rev-vdW-DF2": 2.01, "RPBE": 0.58, "ωB97M-V": 3.07}, {"member": "FeCl₂", "note": "[Fe with 1 NH₃] → [vacancy] + FeCl₂(NH₃). HSE06-D3(BJ), RPBE and rev-vdW-DF2 are less sure here. Its own record lists a doubt.", "r²SCAN+rVV10": 2.19, "HSE06-D3(BJ)": 3.38, "rev-vdW-DF2": 1.29, "RPBE": -0.14}, {"member": "MgCl₂", "note": "[Mg with 1 NH₃] → [vacancy] + MgCl₂(NH₃).", "r²SCAN+rVV10": 3.22, "HSE06-D3(BJ)": 3.31, "rev-vdW-DF2": 2.91, "RPBE": 1.66, "ωB97M-V": 3.27}, {"member": "MnCl₂", "note": "[Mn with 1 NH₃] → [vacancy] + MnCl₂(NH₃).", "r²SCAN+rVV10": 2.81, "HSE06-D3(BJ)": 2.99, "rev-vdW-DF2": 2.31, "RPBE": 0.91, "ωB97M-V": 3.07}, {"member": "NiCl₂", "note": "[Ni with 1 NH₃] → [vacancy] + NiCl₂(NH₃).", "r²SCAN+rVV10": 3.38, "HSE06-D3(BJ)": 3.2, "rev-vdW-DF2": 2.84, "RPBE": 1.25, "ωB97M-V": 3.42}], "agreement": {"margin": 0.03, "all methods but RPBE": {"on_each_member's_sign": {"agree": 5, "disagree": 0}, "on_each_pair's_order": {"agree": 4, "disagree": 5, "too_close_to_tell": 1}}, "all methods": {"on_each_member's_sign": {"agree": 4, "disagree": 1}, "on_each_pair's_order": {"agree": 4, "disagree": 5, "too_close_to_tell": 1}}, "HSE06-D3(BJ) against r²SCAN+rVV10": {"on_each_member's_sign": {"agree": 5, "disagree": 0}, "on_each_pair's_order": {"agree": 5, "disagree": 5}, "mean_difference": 0.284, "mean_absolute_difference_as_percent_of_the_mean_size": 12.4, "mean_absolute_difference_in_changes_between_members_as_percent_of_their_mean_size": 99.6}, "rev-vdW-DF2 against r²SCAN+rVV10": {"on_each_member's_sign": {"agree": 5, "disagree": 0}, "on_each_pair's_order": {"agree": 9, "disagree": 1}, "mean_difference": -0.6, "mean_absolute_difference_as_percent_of_the_mean_size": 20.9, "mean_absolute_difference_in_changes_between_members_as_percent_of_their_mean_size": 50.4}, "ωB97M-V against r²SCAN+rVV10": {"on_each_member's_sign": {"agree": 4, "disagree": 0}, "on_each_pair's_order": {"agree": 5, "disagree": 0, "too_close_to_tell": 1}, "mean_difference": 0.165, "mean_absolute_difference_as_percent_of_the_mean_size": 5.4, "mean_absolute_difference_in_changes_between_members_as_percent_of_their_mean_size": 44.9}, "RPBE against r²SCAN+rVV10": {"on_each_member's_sign": {"agree": 4, "disagree": 1}, "on_each_pair's_order": {"agree": 9, "disagree": 1}, "mean_difference": -2.02, "mean_absolute_difference_as_percent_of_the_mean_size": 70.3, "mean_absolute_difference_in_changes_between_members_as_percent_of_their_mean_size": 64.1}}}, {"quantity": "the energy of the whole removal from this site, in eV", "methods_and_checks": ["A model of a step in thermal atomic layer etching. Materials and reagents are varied systematically, so this pair needn't be a known or workable etch. Each value is the energy of its equation's right side less the left, so a large positive one is a very unfavourable step. What isn't in square brackets is a gas. Each gas is the one written molecule, though some would condense or form dimers, as those of Al and Ga do strongly. Plane-wave PAW DFT, with no zero-point terms. Learned potentials proposed the structures, r²SCAN+rVV10 converged them, and any other method is a single point on those. RPBE has no dispersion term, so can put a state that dispersion binds, as it does a large adsorbed molecule, far too high. This sort of step hasn't been checked against measurements on surfaces. With two or more ligands on the atom, one search alone can miss a far lower form. "], "members": [{"member": "CoCl₂", "note": "[surface] + NH₃ → [vacancy] + CoCl₂(NH₃). HSE06-D3(BJ) is less sure here.", "r²SCAN+rVV10": 1.61, "HSE06-D3(BJ)": 1.82, "rev-vdW-DF2": 0.99, "RPBE": -0.03, "ωB97M-V": 1.94}, {"member": "FeCl₂", "note": "[surface] + NH₃ → [vacancy] + FeCl₂(NH₃). HSE06-D3(BJ), RPBE and rev-vdW-DF2 are less sure here. Its own record lists a doubt.", "r²SCAN+rVV10": 1.1, "HSE06-D3(BJ)": 2.34, "rev-vdW-DF2": 0.34, "RPBE": -0.73}, {"member": "MgCl₂", "note": "[surface] + NH₃ → [vacancy] + MgCl₂(NH₃).", "r²SCAN+rVV10": 2.06, "HSE06-D3(BJ)": 2.19, "rev-vdW-DF2": 1.87, "RPBE": 0.94, "ωB97M-V": 2.12}, {"member": "MnCl₂", "note": "[surface] + NH₃ → [vacancy] + MnCl₂(NH₃).", "r²SCAN+rVV10": 1.73, "HSE06-D3(BJ)": 1.95, "rev-vdW-DF2": 1.34, "RPBE": 0.29, "ωB97M-V": 1.99}, {"member": "NiCl₂", "note": "[surface] + NH₃ → [vacancy] + NiCl₂(NH₃).", "r²SCAN+rVV10": 2.11, "HSE06-D3(BJ)": 2.02, "rev-vdW-DF2": 1.7, "RPBE": 0.54, "ωB97M-V": 2.18}], "agreement": {"margin": 0.03, "all methods but RPBE": {"on_each_member's_sign": {"agree": 5, "disagree": 0}, "on_each_pair's_order": {"agree": 5, "disagree": 5}}, "all methods": {"on_each_member's_sign": {"agree": 3, "disagree": 1, "too_close_to_tell": 1}, "on_each_pair's_order": {"agree": 5, "disagree": 5}}, "HSE06-D3(BJ) against r²SCAN+rVV10": {"on_each_member's_sign": {"agree": 5, "disagree": 0}, "on_each_pair's_order": {"agree": 5, "disagree": 5}, "mean_difference": 0.342, "mean_absolute_difference_as_percent_of_the_mean_size": 22.0, "mean_absolute_difference_in_changes_between_members_as_percent_of_their_mean_size": 111.3}, "rev-vdW-DF2 against r²SCAN+rVV10": {"on_each_member's_sign": {"agree": 5, "disagree": 0}, "on_each_pair's_order": {"agree": 9, "disagree": 1}, "mean_difference": -0.474, "mean_absolute_difference_as_percent_of_the_mean_size": 27.5, "mean_absolute_difference_in_changes_between_members_as_percent_of_their_mean_size": 55.5}, "ωB97M-V against r²SCAN+rVV10": {"on_each_member's_sign": {"agree": 4, "disagree": 0}, "on_each_pair's_order": {"agree": 6, "disagree": 0}, "mean_difference": 0.18, "mean_absolute_difference_as_percent_of_the_mean_size": 9.6, "mean_absolute_difference_in_changes_between_members_as_percent_of_their_mean_size": 54.6}, "RPBE against r²SCAN+rVV10": {"on_each_member's_sign": {"agree": 3, "disagree": 1, "too_close_to_tell": 1}, "on_each_pair's_order": {"agree": 9, "disagree": 1}, "mean_difference": -1.52, "mean_absolute_difference_as_percent_of_the_mean_size": 88.3, "mean_absolute_difference_in_changes_between_members_as_percent_of_their_mean_size": 65.6}}}, {"quantity": "the energy of the whole removal from the bulk crystal, in eV", "methods_and_checks": ["A model of a step in thermal atomic layer etching. Materials and reagents are varied systematically, so this pair needn't be a known or workable etch. Each value is the energy of its equation's right side less the left, so a large positive one is a very unfavourable step. What isn't in square brackets is a gas. Each gas is the one written molecule, though some would condense or form dimers, as those of Al and Ga do strongly. Plane-wave PAW DFT, with no zero-point terms. Learned potentials proposed the structures, r²SCAN+rVV10 converged them, and any other method is a single point on those. RPBE has no dispersion term, so can put a state that dispersion binds, as it does a large adsorbed molecule, far too high. This sort of step hasn't been checked against measurements on surfaces. With two or more ligands on the atom, one search alone can miss a far lower form. "], "members": [{"member": "CoCl₂", "note": "[Co's share of the crystal] + NH₃ → CoCl₂(NH₃).", "r²SCAN+rVV10": 1.07, "HSE06-D3(BJ)": 1.15, "rev-vdW-DF2": 0.75, "RPBE": -0.13, "ωB97M-V": 1.21}, {"member": "FeCl₂", "note": "[Fe's share of the crystal] + NH₃ → FeCl₂(NH₃). Its own record lists a doubt.", "r²SCAN+rVV10": 0.85, "HSE06-D3(BJ)": 1.04, "rev-vdW-DF2": 0.71, "RPBE": -0.24}, {"member": "MgCl₂", "note": "[Mg's share of the crystal] + NH₃ → MgCl₂(NH₃).", "r²SCAN+rVV10": 1.39, "HSE06-D3(BJ)": 1.49, "rev-vdW-DF2": 1.21, "RPBE": 0.48, "ωB97M-V": 1.43}, {"member": "MnCl₂", "note": "[Mn's share of the crystal] + NH₃ → MnCl₂(NH₃).", "r²SCAN+rVV10": 1.22, "HSE06-D3(BJ)": 1.35, "rev-vdW-DF2": 0.93, "RPBE": 0.09, "ωB97M-V": 1.37}, {"member": "NiCl₂", "note": "[Ni's share of the crystal] + NH₃ → NiCl₂(NH₃).", "r²SCAN+rVV10": 1.3, "HSE06-D3(BJ)": 1.28, "rev-vdW-DF2": 0.99, "RPBE": 0.04, "ωB97M-V": 1.33}], "agreement": {"margin": 0.03, "all methods but RPBE": {"on_each_member's_sign": {"agree": 5, "disagree": 0}, "on_each_pair's_order": {"agree": 9, "disagree": 1}}, "all methods": {"on_each_member's_sign": {"agree": 3, "disagree": 2}, "on_each_pair's_order": {"agree": 9, "disagree": 1}}, "HSE06-D3(BJ) against r²SCAN+rVV10": {"on_each_member's_sign": {"agree": 5, "disagree": 0}, "on_each_pair's_order": {"agree": 9, "disagree": 1}, "mean_difference": 0.096, "mean_absolute_difference_as_percent_of_the_mean_size": 8.9, "mean_absolute_difference_in_changes_between_members_as_percent_of_their_mean_size": 35.9}, "rev-vdW-DF2 against r²SCAN+rVV10": {"on_each_member's_sign": {"agree": 5, "disagree": 0}, "on_each_pair's_order": {"agree": 10, "disagree": 0}, "mean_difference": -0.248, "mean_absolute_difference_as_percent_of_the_mean_size": 21.3, "mean_absolute_difference_in_changes_between_members_as_percent_of_their_mean_size": 37.4}, "ωB97M-V against r²SCAN+rVV10": {"on_each_member's_sign": {"agree": 4, "disagree": 0}, "on_each_pair's_order": {"agree": 5, "disagree": 1}, "mean_difference": 0.09, "mean_absolute_difference_as_percent_of_the_mean_size": 7.2, "mean_absolute_difference_in_changes_between_members_as_percent_of_their_mean_size": 44.2}, "RPBE against r²SCAN+rVV10": {"on_each_member's_sign": {"agree": 3, "disagree": 2}, "on_each_pair's_order": {"agree": 9, "disagree": 1}, "mean_difference": -1.12, "mean_absolute_difference_as_percent_of_the_mean_size": 95.9, "mean_absolute_difference_in_changes_between_members_as_percent_of_their_mean_size": 61.8}}}]}